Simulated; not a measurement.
{"formula": "BiSiSe3", "space_group": "R-3", "property": "band gap", "method": {"name": "HSE06, without phonons or spin–orbit coupling, but for the values that name the coupling", "program": "dft", "known_error": "In our tests on 56 compounds of Tl, Pb or Bi, HSE06 without spin–orbit coupling missed the measured gap by 0.5 eV on average, and was usually too wide."}, "notes": ["The change that spin–orbit coupling makes to the gap is from HSE06 made self-consistent with it.", "The gap with the coupling is the one to compare with measurement.", "In our tests on 16 gaps under 4 eV, HSE06 with the coupling was 0.2 eV narrower than measured on average, and it can be 1 eV narrower in an ionic crystal.", "Coordinates of k are in the reciprocal axes of the conventional cell.", "The remaining notes are on the crystal's structure and ground state.", "The ground state's two gaps alone don't show whether spin–orbit coupling has inverted the bands."], "values": {"band_gap_eV": 1.3, "gap_type": "direct", "valence_top_at": "zone-boundary point k = (0, 0, 1.5)", "conduction_bottom_at": "zone-boundary point k = (0, 0, 1.5)", "least_direct_gap_eV": 1.3, "band_gap_with_spin_orbit_eV": 0.72, "least_direct_gap_with_spin_orbit_eV": 0.72}, "structure": {"cell": {"a": 6.797, "c": 20.546}, "sites": [["Bi", "6c", 0, 0, 0.167], ["Si", "6c", 0, 0, 0.4442], ["Se", "18f", 0.0017, 0.3206, 0.5908]], "relaxed_in": "r²SCAN+rVV10", "starting_structure": "a guess, made by putting other elements into another crystal's structure, and relaxing or resizing it with learned potentials"}, "ground_state": {"method": "r²SCAN+rVV10", "program": "dft", "energy_above_hull_meV_per_atom": 0, "band_gap_eV": 1.04, "band_gap_with_spin_orbit_eV": 0.52, "magnetic_order": "none"}, "run_times": {"this_property": ["HSE06 single point with band energies, 3 runs (10 atoms): from 27 s (25 k-points, bands at 2 k-points) to 38 s (50 k-points, bands at 1 k-point) on 16 vCPUs (AMD EPYC), summing to 1.7 min.", "HSE06+SOC single point (10 atoms, 50 k-points): 7.0 min on 16 vCPUs (AMD EPYC).", "Together these used 2.3 vCPU-hours."]}}